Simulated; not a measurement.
{"material": "amorphous Si₄₉Al₃₃Y₁₈ oxynitride with 8% N", "family": "silicate, aluminate and oxynitride glasses", "design": {"Al": 33, "Mg": 0, "Sr": 0, "La": 0, "Y": 18, "Sc": 0, "Ta": 0, "Ti": 0, "nitrogen": 8}, "nominal_atomic_percent": {"Si": 18.3, "Al": 12.32, "Y": 6.72, "O": 57.65, "N": 5.01}, "method": "One small cell of this glass, which a learned potential quenched from the melt. r²SCAN in the DFT code relaxed the atoms without spin, in a cell whose volume the potential had set, and HSE06 was run on the result. A gap lies between a cell's highest filled and lowest empty levels at Γ, so tail and defect states count. The formation energy is from the elements' crystals and O₂ and N₂ molecules, with no correction. The quench is many orders of magnitude faster than any real melt's, and the glass has no hydrogen or pores, so a deposited film may be denser or lighter. This composition may crystallise, unmix or lose nitrogen when it is really melted.", "check_against_measurements": "None of these values has been checked against measurements.", "atoms_in_the_cell": {"Al": 9, "N": 4, "O": 45, "Si": 15, "Y": 5}, "shows_crystalline_order": false, "formation_energy_ev_per_atom": -2.942, "r2scan_gap_ev": 4.276, "hse06_gap_ev": 5.221, "relaxation": {"converged": true, "steps": 8, "energy_change_ev": -0.129, "largest_force_left_ev_per_angstrom": 0.024}, "structure_from_the_learned_potential": {"cubic_cell_side_angstrom": 10.097, "positions_angstrom": {"Al": [[7.568, 5.439, 9.506], [4.742, 1.726, 10.077], [8.348, 9.487, 4.153], [8.634, 2.747, 0.528], [1.901, 6.399, 4.508], [0.333, 4.355, 6.07], [6.372, 3.062, 8.24], [9.848, 0.459, 7.181], [6.303, 2.449, 2.816]], "N": [[1.838, 6.891, 2.658], [4.903, 3.663, 9.923], [1.198, 5.751, 9.843], [2.671, 7.698, 5.592]], "O": [[9.197, 3.477, 5.129], [8.403, 9.809, 7.83], [5.611, 8.14, 7.978], [5.829, 1.342, 1.363], [0.184, 3.177, 0.301], [8.533, 0.789, 5.312], [6.804, 5.799, 4.169], [5.358, 6.393, 6.05], [0.925, 7.316, 7.82], [2.054, 3.858, 6.241], [7.375, 0.34, 2.998], [6.554, 5.567, 8.112], [8.823, 6.669, 9.222], [3.999, 5.951, 8.426], [0.75, 9.442, 6.301], [0.393, 5.63, 4.848], [3.985, 5.889, 1.303], [2.157, 4.15, 1.664], [0.639, 8.367, 0.87], [2.45, 1.643, 5.007], [2.491, 3.672, 9.05], [2.812, 1.457, 7.535], [9.818, 4.939, 7.568], [3.278, 0.734, 9.988], [3.24, 9.707, 3.534], [6.901, 2.955, 4.447], [4.754, 1.995, 3.883], [7.065, 8.968, 0.681], [6.579, 5.655, 0.82], [5.348, 3.979, 2.518], [4.931, 7.734, 3.973], [4.798, 3.694, 7.303], [8.394, 0.992, 0.563], [0.372, 2.046, 6.774], [2.718, 8.977, 8.156], [9.292, 6.392, 2.114], [9.69, 8.671, 3.355], [4.46, 9.918, 5.549], [7.31, 2.397, 6.886], [7.233, 8.381, 5.106], [5.76, 1.4, 8.684], [3.217, 5.211, 3.928], [7.729, 3.63, 9.361], [7.909, 3.157, 2.088], [0.712, 0.325, 8.835]], "Si": [[8.051, 2.366, 5.458], [0.268, 7.586, 2.305], [5.403, 6.594, 7.696], [1.438, 4.146, 0.157], [6.211, 7.142, 4.802], [7.14, 0.287, 1.388], [2.761, 5.484, 2.366], [2.335, 0.436, 8.709], [1.766, 8.362, 6.876], [5.272, 4.783, 1.117], [3.764, 8.62, 4.664], [3.944, 4.26, 8.605], [3.742, 0.907, 4.425], [1.939, 2.257, 6.425], [0.14, 6.083, 8.591]], "Y": [[4.981, 4.211, 4.898], [6.365, 9.999, 7.2], [8.583, 4.858, 3.385], [8.998, 8.988, 9.738], [2.516, 7.445, 10.088]]}}, "structure_relaxed_by_dft": {"cubic_cell_side_angstrom": 10.097, "positions_angstrom": {"Al": [[7.575, 5.431, 9.508], [4.757, 1.738, 10.043], [8.317, 9.508, 4.116], [8.657, 2.716, 0.519], [1.906, 6.398, 4.523], [0.316, 4.366, 6.082], [6.383, 3.096, 8.259], [9.893, 0.46, 7.245], [6.338, 2.386, 2.81]], "N": [[1.835, 6.886, 2.684], [4.953, 3.666, 9.879], [1.219, 5.755, 9.84], [2.662, 7.689, 5.62]], "O": [[9.19, 3.484, 5.13], [8.427, 9.807, 7.824], [5.666, 8.137, 7.966], [5.828, 1.335, 1.322], [0.2, 3.177, 0.266], [8.43, 0.791, 5.294], [6.734, 5.796, 4.129], [5.358, 6.404, 6.045], [0.874, 7.364, 7.845], [2.024, 3.869, 6.27], [7.341, 0.388, 2.965], [6.575, 5.534, 8.094], [8.831, 6.661, 9.249], [4.031, 5.951, 8.416], [0.801, 9.483, 6.314], [0.397, 5.653, 4.877], [3.984, 5.861, 1.317], [2.126, 4.145, 1.683], [0.64, 8.355, 0.886], [2.469, 1.69, 5.018], [2.514, 3.686, 9.06], [2.794, 1.457, 7.544], [9.824, 4.941, 7.592], [3.286, 0.759, 10.001], [3.185, 9.707, 3.567], [6.905, 2.975, 4.431], [4.781, 1.934, 3.868], [7.081, 8.929, 0.712], [6.578, 5.658, 0.814], [5.362, 3.931, 2.489], [4.9, 7.763, 3.97], [4.785, 3.68, 7.272], [8.377, 0.969, 0.524], [0.36, 2.043, 6.774], [2.723, 8.977, 8.194], [9.315, 6.357, 2.118], [9.649, 8.66, 3.337], [4.444, 9.921, 5.569], [7.311, 2.439, 6.888], [7.209, 8.381, 5.066], [5.775, 1.408, 8.655], [3.218, 5.19, 3.937], [7.746, 3.63, 9.377], [7.927, 3.129, 2.073], [0.724, 0.34, 8.871]], "Si": [[8.039, 2.385, 5.46], [0.251, 7.574, 2.308], [5.431, 6.592, 7.687], [1.454, 4.144, 0.162], [6.183, 7.153, 4.777], [7.128, 0.273, 1.35], [2.753, 5.47, 2.38], [2.342, 0.447, 8.733], [1.765, 8.371, 6.909], [5.287, 4.763, 1.102], [3.738, 8.629, 4.692], [3.961, 4.263, 8.585], [3.726, 0.9, 4.429], [1.924, 2.268, 6.435], [0.14, 6.093, 8.596]], "Y": [[5.014, 4.221, 4.864], [6.404, 10.013, 7.157], [8.565, 4.852, 3.364], [8.992, 8.966, 9.744], [2.499, 7.455, 0.06]]}}, "run_times": ["a learned potential's quench at 7 K/ps in LAMMPS, 4 melts to a run, 4 runs (399 atoms): 2,717 to 3,785 s each on 4 vCPUs (AMD EPYC, Intel Xeon).", "a learned potential's quench of 6 small cells in LAMMPS (83 atoms): 206 s on 4 vCPUs (AMD EPYC).", "r²SCAN relaxation, 6 runs (78 to 83 atoms): 23 to 108 s each on 16 vCPUs (AMD EPYC, Intel Xeon).", "r²SCAN single point, 6 runs (78 to 83 atoms): 9 to 13 s each on 16 vCPUs (Intel Xeon).", "HSE06 single point, 6 runs (78 to 83 atoms): 24 to 38 s each on 16 vCPUs (Intel Xeon)."]}